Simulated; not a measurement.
{"property": "segregation of a dopant, solute or vacancy to a planar fault", "host": "TiN", "host_structure": "rock-salt", "fault": "coherent twin boundary through the cations on (1 1 1)", "guest": "Hf on a site of Ti", "series": ["Guests on sites of Ti at the coherent twin boundary through the cations on (1 1 1) in rock-salt TiN"], "definition": "A segregation energy is that of the cell with the guest at a site, less that with it at the reference, 7.4 Å from the fault's middle. A negative one means that the fault binds the guest. The crystal is mirrored across the boundary.", "method": "r²SCAN, with plane waves and PAW, in a fixed periodic cell of 252 sites, in which the faults lie 17 Å apart and the guest 9.0 Å from its images. The learned potential PET-MAD, which knows no charge, relaxed 12 starts, with the guest or its neighbours pushed off each site. r²SCAN relaxed every atom, from each ideal site, keeping each start's symmetry. The plane waves faded out smoothly about a cutoff of 510 eV, with Gaussian smearing of 0.2 eV, and energies are taken to zero width. It was relaxed on 3×3×1 k-points, and its energy is on 8×8×2. The DFT code's search for lower electronic states ran on each final structure, on the coarser mesh, and included magnetic ones. PBEsol and RPBE repeated the main sites as single points on r²SCAN's structures, at 480 and 480 eV. The structures were scaled by 0.993 for PBEsol and 1.010 for RPBE, which brings the pure host to that functional's own volume. There is no spin–orbit coupling, and no vibration or temperature. Neighbours are listed out to 2.58 Å, or to 1.22 times the nearest one's distance if that is more. The guest was also pushed 0.3 Å and relaxed again, at the twin's own site along the normal and both ways in the plane, and at the farthest site along the normal.", "known_errors": "These segregation energies haven't been checked against measurements. Wider or longer cells, or denser k-meshes, moved the energies of ten substitutional solutes in nonmagnetic elemental metals by 0.005 eV (5%) on average, and at most by 0.02. Larger cells weren't tried in compounds. A search with three times the starts and no symmetry changed one of 13 cases drawn at random, none of them an interstitial, by over 0.01 eV. That was Ni in TiN, by 0.06, which can leave its site in several directions. A metal's expansion is an estimate, corrected by the finer mesh's stress and a guessed stiffness, and can differ by 0.05 Å from its relaxed structure's.", "segregation_energy_on_the_site_nearest_the_fault's_middle_eV": {"r2SCAN": -0.263, "PBEsol": -0.239, "RPBE": -0.212}, "agreement": "The methods agree on the sign. They span 0.051, or 21% of their mean size.", "sites": [{"height_ang": 0.0, "segregation_energy_eV": {"r2SCAN": -0.263, "PBEsol": -0.239, "RPBE": -0.212}, "r2SCAN": {"without_the_guest": {"neighbours_ang": "6 N at 2.159", "bader_charge_e": 1.68}, "neighbours_ang": "6 N at 2.196", "move_off_the_site_ang": 0.0, "bader_charge_e": 1.98, "segregation_on_the_coarser_mesh_eV": -0.275}}, {"height_ang": -2.48, "segregation_energy_eV": {"r2SCAN": -0.105, "PBEsol": -0.093, "RPBE": -0.095}, "r2SCAN": {"without_the_guest": {"neighbours_ang": "3 N at 2.096, 3 N at 2.116", "bader_charge_e": 1.88}, "neighbours_ang": "3 N at 2.144, 3 N at 2.168", "move_off_the_site_ang": 0.02, "bader_charge_e": 2.21, "segregation_on_the_coarser_mesh_eV": -0.112}}, {"height_ang": -4.94, "segregation_energy_eV": {"r2SCAN": 0.01}, "r2SCAN": {"without_the_guest": {"neighbours_ang": "3 N at 2.113, 3 N at 2.126", "bader_charge_e": 1.82}, "neighbours_ang": "3 N at 2.157, 3 N at 2.165", "move_off_the_site_ang": 0.01, "bader_charge_e": 2.19, "segregation_on_the_coarser_mesh_eV": -0.01}}, {"height_ang": -7.37, "role": "the reference", "stands_at_eV": 0.0, "r2SCAN": {"without_the_guest": {"neighbours_ang": "3 N at 2.111, 3 N at 2.120", "bader_charge_e": 1.83}, "neighbours_ang": "6 N at 2.160", "move_off_the_site_ang": 0.01, "bader_charge_e": 2.18}}], "change_in_the_fault's_energy_for_each_percent_of_those_sites_mJ_per_m2": {"about": "It's an estimate for dilute guests spread at random, with no segregation. One part sums the energies on the 3 atomic planes of Ti nearest the fault, and is uncertain by about 0.6, from the reference alone. The other is from the fault's own stress, as each per cent changes the lattice by +0.087%, taken as alike along all axes.", "r2SCAN": -4.1, "its_parts": {"from_the_sites": -9.8, "from_the_lattice": 5.7}}, "relaxation_volume_at_the_reference_from_the_cell's_pressure_r2SCAN_ang3": 5.0, "clean_fault_r2SCAN": {"energy_mJ_per_m2": 437, "expansion_along_the_normal_ang": 0.09, "volume_for_each_site_ang3": 9.53}, "perfect_crystal_r2SCAN": {"space_group": "Fm-3m (225)", "unstrained_cell_to_which_the_indices_refer": {"a_ang": 4.232, "b_ang": 4.232, "c_ang": 4.232, "alpha": 90.0, "beta": 90.0, "gamma": 90.0}, "bulk_modulus_at_fixed_shape_and_sites_GPa": 296}, "structures_r2SCAN": {"about": "The atoms are those nearest the guest, in Å from it, with z along the fault's normal.", "cell_ang": [[8.978, 0.0, 0.0], [-4.489, 7.775, 0.0], [0.0, 0.0, 34.388]], "at_a_height_of_0.0_ang": ["Hf 0.000 0.000 0.000", "N -1.519 -0.877 -1.321", "N -1.519 -0.877 1.321", "N 0.000 1.754 -1.321", "N 0.000 1.754 1.321", "N 1.519 -0.877 -1.321", "N 1.519 -0.877 1.321", "Ti 1.513 2.612 0.000", "Ti -1.506 -2.616 0.000", "Ti 3.019 0.004 0.000", "Ti 1.506 -2.616 0.000", "Ti -3.019 0.004 0.000", "Ti -1.513 2.612 0.000", "Ti 1.510 0.872 -2.518", "Ti 1.510 0.872 2.517", "Ti 0.000 -1.743 -2.518", "Ti 0.000 -1.743 2.517", "Ti -1.510 0.872 -2.518", "Ti -1.510 0.872 2.517", "N 2.997 1.730 -1.302", "N 2.997 1.730 1.302", "N 0.000 -3.461 -1.302", "N 0.000 -3.461 1.302", "N -2.997 1.730 -1.302", "N -2.997 1.730 1.302", "N 0.000 0.000 -3.722", "N 0.000 0.000 3.722"], "at_the_reference": ["Hf 0.000 0.000 0.000", "N -1.526 -0.881 -1.250", "N 1.526 0.881 1.249", "N 0.000 1.762 -1.250", "N 0.000 -1.762 1.249", "N 1.526 -0.881 -1.250", "N -1.526 0.881 1.249", "Ti -1.514 -0.874 2.477", "Ti 0.000 1.748 2.477", "Ti 1.514 -0.874 2.477", "Ti 1.516 2.626 0.005", "Ti -1.516 -2.626 0.005", "Ti 3.032 0.000 0.005", "Ti 1.516 -2.626 0.005", "Ti -3.032 0.000 0.005", "Ti -1.516 2.626 0.005", "Ti 1.515 0.875 -2.489", "Ti 0.000 -1.750 -2.489", "Ti -1.515 0.875 -2.489", "N 2.993 1.728 -1.226", "N 0.000 -3.456 -1.226", "N -2.993 1.728 -1.226", "N 2.993 -1.728 1.226", "N 0.000 3.457 1.226", "N -2.993 -1.728 1.226", "N 0.000 0.000 -3.675", "N 0.000 0.000 3.688"]}, "run_times": ["r²SCAN relaxation of the perfect crystal, in the DFT code (2 atoms): 21 s on 8 vCPUs (AMD EPYC).", "a search of a boundary's structures on the learned potential PET-MAD (28 atoms): 35 s on 16 vCPUs (Intel Xeon).", "r²SCAN relaxation of a fault, with single points of it and of the perfect crystal, in the DFT code (28 atoms): 541 s on 16 vCPUs (AMD EPYC).", "a search of a guest's sites and forms on the learned potential PET-MAD (252 atoms): 82 s on 16 vCPUs (AMD EPYC).", "r²SCAN runs of the wide cell without a guest, in the DFT code, 2 runs (252 atoms): 83 to 843 s each on 16 vCPUs (AMD EPYC).", "r²SCAN relaxation and single point of a guest at one site, in the DFT code, 8 runs (252 atoms): 950 to 5,603 s each on 32 vCPUs (AMD EPYC, Intel Xeon).", "PBEsol search for the perfect crystal's volume, in the DFT code (2 atoms): 8 s on 8 vCPUs (AMD EPYC).", "PBEsol single points on r²SCAN's structures, in the DFT code, 3 runs (252 atoms): 1,247 to 1,973 s each on 16 vCPUs (AMD EPYC, AMD EPYC 9755, Intel Xeon 6975P-C).", "RPBE search for the perfect crystal's volume, in the DFT code (2 atoms): 6 s on 8 vCPUs (AMD EPYC).", "RPBE single points on r²SCAN's structures, in the DFT code, 3 runs (252 atoms): 1,829 to 2,401 s each on 16 vCPUs (AMD EPYC 9755, Intel Xeon, Intel Xeon 6975P-C)."]}